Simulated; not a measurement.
{"series": "Substitutional Cr at the 1/2⟨111⟩ screw dislocation in bcc elements", "what_changes": "the host", "about": "These values are gathered from the members' own records, and the series may have further members that aren't given here. A pair of members is compared in the methods that have both. The methods disagree on it if two put it in opposite orders, each by more than any stated margin, and it's otherwise too close to tell if one is within that margin. Signs are counted likewise. A percentage is null where the mean size is within the margin. Agreement between methods doesn't show that they're right.", "quantities": [{"quantity": "the binding energy at the best place found, in eV (positive for attraction)", "methods_and_checks": ["Plane-wave PAW DFT, on periodic arrays of dislocations 1 to 4 nm apart. PBEsol relaxed the structures, or RPBE those of Fe, Co and Ni, and the other methods are single points. This kind of calculation narrowly missed its check against measurements. r²SCAN gave 9 of 13 bindings within a factor of 1.5 (median error 18%), while H in Al, N in Fe, O in Ta and Ag in Al were 36 to 70% too weak. Differences between like cases had 13 of 16 signs right, but a median error of 53%, where 50% was allowed. That covers only the hosts Al, Fe, Ni, Cu, Ag, Ta and W."], "members": [{"member": "Fe", "note": "Its record lists doubts.", "RPBE": -0.01, "r²SCAN": -0.05}, {"member": "Nb", "note": "Its record lists doubts.", "PBEsol": 0.02, "r²SCAN": -0.02, "RPBE": 0.03}, {"member": "Mo", "PBEsol": 0.1, "r²SCAN": 0.14, "RPBE": 0.09}, {"member": "Ta", "PBEsol": 0.04, "r²SCAN": 0.03, "RPBE": 0.04}, {"member": "W", "PBEsol": 0.18, "r²SCAN": 0.17, "RPBE": 0.16}], "agreement": {"margin": 0.03, "r²SCAN against RPBE": {"on_each_member's_sign": {"agree": 2, "disagree": 0, "too_close_to_tell": 3}, "on_each_pair's_order": {"agree": 7, "disagree": 0, "too_close_to_tell": 3}, "mean_difference": -0.008, "mean_absolute_difference_as_percent_of_the_mean_size": 48.5, "mean_absolute_difference_in_changes_between_members_as_percent_of_their_mean_size": 62.5}, "PBEsol against RPBE": {"on_each_member's_sign": {"agree": 3, "disagree": 0, "too_close_to_tell": 1}, "on_each_pair's_order": {"agree": 5, "disagree": 0, "too_close_to_tell": 1}, "mean_difference": 0.005, "mean_absolute_difference_as_percent_of_the_mean_size": 12.5, "mean_absolute_difference_in_changes_between_members_as_percent_of_their_mean_size": 22.7}}}]}